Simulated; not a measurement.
{"series": "Adsorption of compounds of Ta on fluorinated α-Al₂O₃(0001), with 15.3 bridging F per nm²", "what_changes": "the ligands", "about": "These values are gathered from the members' own records, and the series may have further members that aren't given here. A pair of members is compared in the methods that have both. The methods disagree on it if two put it in opposite orders, each by more than any stated margin, and it's otherwise too close to tell if one is within that margin. Signs are counted likewise. A percentage is null where the mean size is within the margin. Agreement between methods doesn't show that they're right.", "quantities": [{"quantity": "adsorption energy, in eV", "methods_and_checks": ["Plane-wave PAW DFT, with one adsorbate in a periodic slab's cell. A learned potential proposed the poses, r²SCAN+rVV10 relaxed the best, and the other functionals took its lowest structure, which they relaxed again on metals and left as it was elsewhere, so another form may be lower in them. Each value is for the lowest structure found in which the adsorbate stays whole, counted from the clean slab and the free adsorbate, and is negative for binding. A member that reacted in every start, or in effect in its lowest structure, is missing. Reactions weren't searched for and no barrier was calculated, so a member with no remark on a lower product may be only metastable too. Members can also differ in their cell, as each one's coverage shows, and unlike surfaces in their slab's thickness and in how fully they're ended."], "members": [{"member": "TaF5", "note": "0.7 per nm²; Ta partly bonded to the surface's F at 2.80 Å; counted from the monomer, though its vapour can be largely dimers; its class is unchecked against measurements", "r²SCAN+rVV10": -0.37, "rev-vdW-DF2": -0.2, "RPBE-D3": -0.2, "HSE06-D3": -0.37, "ωB97M-V": -0.35}, {"member": "TaCl5", "note": "0.7 per nm²; no bond to the surface; its class is unchecked against measurements", "r²SCAN+rVV10": -0.38, "rev-vdW-DF2": -0.3, "RPBE-D3": -0.39, "HSE06-D3": -0.58, "ωB97M-V": -0.43}, {"member": "Ta(NMe2)5", "note": "0.7 per nm²; no bond to the surface; its class is unchecked against measurements", "r²SCAN+rVV10": -0.64, "rev-vdW-DF2": -0.54, "RPBE-D3": -0.66, "HSE06-D3": -0.8, "ωB97M-V": -0.71}, {"member": "Ta(NtBu)(NEt2)3", "note": "0.7 per nm²; no bond to the surface; its class is unchecked against measurements", "r²SCAN+rVV10": -0.86, "rev-vdW-DF2": -0.74, "RPBE-D3": -0.89, "HSE06-D3": -1.07, "ωB97M-V": -0.96}], "agreement": {"margin": 0.05, "all methods": {"on_each_member's_sign": {"agree": 4, "disagree": 0}, "on_each_pair's_order": {"agree": 5, "disagree": 0, "too_close_to_tell": 1}}, "rev-vdW-DF2 against r²SCAN+rVV10": {"on_each_member's_sign": {"agree": 4, "disagree": 0}, "on_each_pair's_order": {"agree": 5, "disagree": 0, "too_close_to_tell": 1}, "mean_difference": 0.117, "mean_absolute_difference_as_percent_of_the_mean_size": 20.9, "mean_absolute_difference_in_changes_between_members_as_percent_of_their_mean_size": 16.8}, "RPBE-D3 against r²SCAN+rVV10": {"on_each_member's_sign": {"agree": 4, "disagree": 0}, "on_each_pair's_order": {"agree": 5, "disagree": 0, "too_close_to_tell": 1}, "mean_difference": 0.0275, "mean_absolute_difference_as_percent_of_the_mean_size": 10.2, "mean_absolute_difference_in_changes_between_members_as_percent_of_their_mean_size": 35.3}, "HSE06-D3 against r²SCAN+rVV10": {"on_each_member's_sign": {"agree": 4, "disagree": 0}, "on_each_pair's_order": {"agree": 5, "disagree": 0, "too_close_to_tell": 1}, "mean_difference": -0.143, "mean_absolute_difference_as_percent_of_the_mean_size": 25.3, "mean_absolute_difference_in_changes_between_members_as_percent_of_their_mean_size": 38.7}, "ωB97M-V against r²SCAN+rVV10": {"on_each_member's_sign": {"agree": 4, "disagree": 0}, "on_each_pair's_order": {"agree": 5, "disagree": 0, "too_close_to_tell": 1}, "mean_difference": -0.05, "mean_absolute_difference_as_percent_of_the_mean_size": 10.7, "mean_absolute_difference_in_changes_between_members_as_percent_of_their_mean_size": 22.0}}}]}